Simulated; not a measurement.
{"formula": "Sn3O4", "space_group": "P4_2/mbc", "property": "elastic stiffness", "method": {"name": "r²SCAN, from the stresses under strains of about 1% with the atoms relaxed, at 0 K", "program": "dft", "known_error": "In our tests of r²SCAN on semiconductors and insulators without moments, the bulk modulus was typically 6% from the measured one (167 crystals), and the shear modulus 4%, mostly too high (57)."}, "notes": ["The constants are the independent ones, in Voigt's notation, with x along a and y in the plane of a and b.", "The first three moduli are a polycrystal's, as Hill's means of Reuss's and Voigt's bounds, and they give the sound speeds and the Debye temperature. The hydrostatic bulk modulus is a single crystal's, in the limit of zero pressure. The minimum conductivity is Cahill's estimate of what vibrations alone would carry in the same solid fully disordered, at high temperature, and isn't the crystal's.", "An elastically stable crystal can still have unstable vibrations.", "The values leave out spin–orbit coupling.", "The remaining notes are on the crystal's structure and ground state.", "The gap in r²SCAN is typically 20 to 30% too narrow, by our tests."], "caution": "Some of these results are doubtful; see the notes after them.", "structure": {"cell": {"a": 8.678, "c": 6.222}, "sites": [["Sn", "4d", 0, 0.5, 0.25], ["Sn", "8h", 0.1482, 0.1657, 0], ["O", "8g", 0.3314, 0.8314, 0.25], ["O", "8h", 0.1002, 0.6246, 0]], "relaxed_in": "r²SCAN", "starting_structure": "a guess, made by putting other elements into another crystal's structure, and relaxing or resizing it with learned potentials"}, "values": {"bulk_modulus_GPa": 65.4, "shear_modulus_GPa": 20.1, "young_modulus_GPa": 54.8, "poisson_ratio": 0.36, "elastically_stable": true, "elastic_constants_GPa": {"C11": 75.1, "C12": 69.5, "C13": 36.0, "C33": 164, "C44": 24.4, "C66": 42.5}, "density_g_per_cm3": 5.96, "hydrostatic_bulk_modulus_GPa": 64.3, "bulk_modulus_bounds_GPa": [64.3, 66.4], "shear_modulus_bounds_GPa": [10.5, 29.8], "universal_anisotropy_index": 9.2, "bulk_over_shear_modulus": 3.24, "young_moduli_along_x_y_z_GPa": [10.7, 10.7, 146], "linear_compressibilities_along_x_y_z_per_TPa": [6.06, 6.06, 3.43], "longitudinal_sound_speed_km_per_s": 3.93, "transverse_sound_speed_km_per_s": 1.84, "mean_sound_speed_km_per_s": 2.07, "debye_temperature_K": 241, "minimum_lattice_thermal_conductivity_W_per_m_K": 0.65}, "ground_state": {"method": "r²SCAN", "program": "dft", "energy_above_hull_meV_per_atom": 38, "magnetic_order": "none"}, "notes_on_the_results": {"notes": ["The crystal is so anisotropic that its polycrystal's shear modulus, and what follows from that, is only a rough guide."]}, "run_times": {"this_property": ["r²SCAN relaxation in a fixed cell for the elastic constants, 5 runs (28 atoms, 54 k-points): from 13 s (3 steps) to 33 s (5 steps) on 16 vCPUs (AMD EPYC), summing to 2.1 min."]}}